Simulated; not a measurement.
{"material": "P4/nmm LaCuOS(102) on Cc Cu₂GeSe₃(010)", "family": "junctions of semiconductors and insulators", "design": {"substrate": "Cu2GeSe3", "film": "LaCuOS", "fit": 1}, "method": "One abrupt interface between two stoichiometric slabs in vacuum, at 0 K, with the film strained to the substrate. Each crystal was relaxed beforehand in r²SCAN+rVV10 in VASP. The learned potential PET-MAD ranked its faces and endings, and with D3 chose the arrangement, and but for a ferromagnet set the film's thinning and inner displacements and each slab's far face, which DFT holds as they are. r²SCAN+rVV10 in our DFT code (PAW, 480 eV, dipole correction) relaxed up to 6 Å on each side of the interface, and the same atoms of each slab alone, for up to three pairs of endings. The values are those of the pair with the highest work of separation less what its two cuts cost in the potential. Band edges are those of the unstrained bulk crystals in HSE06, plus any spin–orbit shift from r²SCAN in VASP, lined up by the atoms' potentials in each slab's middle, and followed to the interface along any field there.", "check_against_measurements": {"summary": "The valence offsets were compared with published measurements on 103 pairs, whatever face was measured, and the conduction offsets on 40, many of them derived from measured gaps. They were 0.91 and 0.93 eV off (root mean square). Half of the valence offsets were within 0.38 eV, but 19 missed by over 1 eV, and the worst by 3.9 eV. Sorted afterwards, those with a face that is said to be made neutral by a partly filled plane, or with a warning of a field, did no better than predicting no change, and those with a gap of over 6 eV were about 1.2 eV off. The work and the dipole are unchecked. About a fifth of the library was added after this comparison: most of its magnets, ordered alloys and semimetals, every crystal of over 24 atoms, and those with Pr, Nd or a noble gas.", "properties": {"valence offset": {"bar": "missed, with a mean error in a change of 0.92 eV, against a bar of 0.35 and 1.76 for predicting no change", "least_change_taken_as_resolved": "0.95 eV"}, "conduction offset": {"bar": "missed, with a mean error in a change of 0.70 eV, against a bar of 0.35 and 1.42 for predicting no change", "least_change_taken_as_resolved": "0.95 eV"}}}, "known_limit": "Our DFT code often warns that a k-mesh, which is shifted off Γ, lacks the crystal's symmetry. For 107 bulk crystals with that warning, the HSE06 gaps were within 0.1 eV of VASP's. Its effect on the slabs is untested.", "warnings": ["Nothing tests whether the two crystals would react, or whether this interface could be grown. Other faces, endings or oxygen contents can give very different values."], "caution": "Some of these results are doubtful; see the notes after them.", "substrate": {"formula": "Cu2GeSe3", "space_group": "Cc", "lattice_lengths_A": [6.754, 11.783, 6.797], "face": "(010)", "cells_in_the_ending": 1, "outer_planes_before_relaxing": "CuGeSe₂, Cu₂Se₂ at 1.9 Å", "hse06_gap_eV": 0.48, "spin_orbit_coupling_included": true, "bare_ionisation_energy_eV": 5.32, "bare_electron_affinity_eV": 4.84}, "film": {"formula": "LaCuOS", "space_group": "P4/nmm", "lattice_lengths_A": [3.965, 3.965, 8.464], "face": "(102)", "cells_in_the_ending": 1, "outer_planes_before_relaxing": "CuO, LaS at 0.6 Å, LaS at 0.9 Å, CuO at 1.4 Å", "hse06_gap_eV": 2.86, "spin_orbit_coupling_included": true, "bare_ionisation_energy_eV": 4.59, "bare_electron_affinity_eV": 1.74}, "fit": "2 cells of LaCuOS(102) on 2 of Cu₂GeSe₃(010), with [010] along [101], in 86.7 Å² and 208 atoms; the film is strained by −0.9% and −4.8% in the plane and +2.7% along its normal", "values": {"valence_offset_eV": -0.1, "conduction_offset_eV": 2.28, "work_of_separation_J_per_m2": 1.02, "shortest_distance_across_A": 1.81, "interface_dipole_eV": -0.82, "alignment": "between types I and II, as the two valence edges are nearly level"}, "standard_errors": {"valence_offset_eV": 0.2, "conduction_offset_eV": 0.2}, "definitions": {"valence_offset_eV": "The film's valence edge less the substrate's.", "conduction_offset_eV": "The film's conduction edge less the substrate's.", "work_of_separation_J_per_m2": "The energy to part the interface into two relaxed slabs, with the film still strained.", "shortest_distance_across_A": "The shortest distance between an atom of the substrate and one of the film.", "interface_dipole_eV": "How far joining raises the film's levels against the substrate's, from where a common vacuum level puts them.", "standard_errors": "Rough allowances for tied endings, a field in a slab or charge in r²SCAN's bands. They aren't statistical, and leave out the method's own error."}, "search": ["the learned potential PET-MAD, with D3's dispersion, relaxed 32 placings, and has a work of separation of 1.11 J/m² for this one", "Cu₂GeSe₃ ends, before relaxing and in one cell of its face, in CuGeSe₂, Cu₂Se₂ at 1.9 Å", "LaCuOS ends, before relaxing and in one cell of its face, in CuO, LaS at 0.6 Å, LaS at 0.9 Å, CuO at 1.4 Å"], "other_endings": [], "bonding": "shortest distance across 1.81 Å (O–Ge, the film's atom first); contacts within 1.17 times their covalent radii and 0.7 Å of both atoms' shortest: O–Ge 1.2 per nm² at 1.81 Å, O–Cu 1.2 per nm² at 2.03 Å, Cu–Ge 1.2 per nm² at 2.35 Å, La–Se 6.9 per nm² at 3.10–3.37 Å, La–Cu 1.2 per nm² at 3.49 Å", "structure": {"cell_A": [[-4.526, 6.421, 0.0], [-8.983, -6.421, 0.0], [0.0, 0.0, 57.6]], "symbols": "Se Se Cu Ge Cu Se Se Cu Ge Cu Se Se Se Se Cu Ge Cu Se Se Cu Ge Cu Se Se Se Se Cu Ge Cu Se Se Cu Ge Cu Se Se Se Se Cu Ge Cu Se Se Cu Ge Cu Se Se Se Se Cu Ge Cu Se Se Cu Ge Cu Se Se Se Se Cu Ge Cu Se Se Cu Ge Cu Se Se Se Se Cu Ge Cu Se Se Cu Ge Cu Se Se Se Se Cu Ge Cu Se Se Cu Ge Cu Se Se Cu O S La La S Cu O Cu O S La La S Cu O Cu O S La La S Cu O Cu O S La La S Cu O Cu O S La La S Cu O Cu O S La La S Cu O Cu O S La La S Cu O Cu O S La La S Cu O Cu O S La La S Cu O Cu O S La La S Cu O Cu O S La La S Cu O Cu O S La La S Cu O Cu O S La La S Cu O Cu O S La La S Cu O", "substrate_atoms": 96, "positions_from_the_learned_potential_A": [[-4.69, 3.98, 7.22], [-2.41, 0.84, 7.13], [-0.51, -0.23, 8.02], [-2.7, 3.0, 7.89], [-3.35, 0.12, 9.22], [-10.21, -2.31, 9.33], [-5.67, 0.87, 9.37], [-7.95, -3.13, 9.3], [-9.09, -6.27, 11.27], [-2.28, 3.2, 11.29], [-4.57, 4.08, 11.29], [-2.38, 0.82, 11.31], [-10.27, -2.38, 13.3], [-5.66, 0.86, 13.3], [-3.39, 0.0, 13.31], [-8.0, -3.07, 13.32], [-0.09, 0.03, 15.21], [-4.59, 4.08, 15.24], [-2.32, 0.86, 15.25], [-2.35, 3.24, 15.28], [-3.51, 0.14, 17.17], [-7.88, -3.21, 17.19], [-10.15, -2.35, 17.19], [-5.77, 0.83, 17.2], [-4.66, 4.04, 19.19], [-2.28, 0.86, 19.19], [-0.01, 0.0, 19.2], [-2.39, 3.35, 19.21], [-3.46, 0.03, 21.1], [-10.19, -2.35, 21.13], [-5.7, 0.86, 21.14], [-7.96, -3.18, 21.17], [-0.13, 0.14, 23.06], [-2.28, 3.21, 23.08], [-4.55, 4.07, 23.09], [-2.4, 0.83, 23.09], [-10.24, -2.37, 25.04], [-5.68, 0.84, 25.09], [-3.41, -0.01, 25.09], [-7.98, -3.06, 25.12], [-0.09, 0.06, 26.98], [-4.53, 4.1, 26.99], [-2.3, 0.9, 26.96], [-2.3, 3.26, 27.02], [-3.46, 0.06, 28.85], [-8.35, -3.45, 28.57], [-10.37, -2.35, 29.04], [-5.68, 0.88, 28.9], [-6.92, -2.44, 7.22], [-9.17, 0.84, 7.13], [-7.26, -0.23, 8.02], [-4.93, -3.42, 7.89], [-10.11, 0.12, 9.22], [-3.46, -2.31, 9.33], [-7.9, -5.55, 9.37], [-5.72, 3.29, 9.3], [-6.86, 0.15, 11.27], [-4.51, -3.22, 11.29], [-6.8, -2.35, 11.29], [-9.14, 0.82, 11.31], [-3.51, -2.38, 13.3], [-7.89, -5.56, 13.3], [-10.15, 0.0, 13.31], [-5.77, 3.35, 13.32], [-6.84, 0.03, 15.21], [-6.81, -2.35, 15.24], [-9.08, 0.86, 15.25], [-4.58, -3.18, 15.28], [-10.26, 0.14, 17.17], [-5.65, 3.21, 17.19], [-3.4, -2.35, 17.19], [-8.0, -5.6, 17.2], [-6.89, -2.38, 19.19], [-9.04, 0.86, 19.19], [-6.77, 0.0, 19.2], [-4.62, -3.07, 19.21], [-10.22, 0.03, 21.1], [-3.44, -2.35, 21.13], [-7.93, -5.56, 21.14], [-5.73, 3.24, 21.17], [-6.88, 0.14, 23.06], [-4.51, -3.21, 23.08], [-6.78, -2.35, 23.09], [-9.15, 0.83, 23.09], [-3.51, -2.38, 25.06], [-7.88, -5.55, 25.06], [-10.14, 0.0, 25.09], [-5.77, 3.35, 25.13], [-6.9, 0.02, 27.01], [-6.83, -2.37, 27.07], [-9.12, 0.84, 27.04], [-4.58, -3.22, 27.04], [-10.07, 0.15, 29.16], [-5.69, 3.31, 28.91], [-3.44, -2.31, 28.94], [-12.53, 0.69, 29.0], [-1.48, -0.91, 49.81], [-5.91, -4.09, 50.47], [-3.3, -2.23, 49.77], [-7.68, -5.35, 49.67], [-8.54, 1.27, 49.67], [-4.02, 4.51, 49.51], [-5.95, 3.13, 48.71], [-10.3, 0.01, 48.88], [-3.51, -2.35, 47.42], [-7.98, -5.57, 47.4], [-5.33, -3.68, 46.86], [-0.82, -0.45, 46.74], [-10.61, -0.21, 46.51], [-6.14, 3.0, 46.38], [-7.98, 1.66, 45.87], [-12.42, -1.5, 45.9], [-5.59, -3.85, 44.48], [-1.13, -0.67, 44.44], [-7.42, -5.18, 43.9], [-2.93, -1.96, 43.8], [-3.76, 4.69, 43.58], [-8.26, 1.48, 43.47], [-10.09, 0.15, 42.89], [-5.57, 3.4, 42.94], [-7.69, -5.35, 41.51], [-3.23, -2.17, 41.47], [-0.54, -0.26, 40.93], [-5.03, -3.46, 40.83], [-5.86, 3.19, 40.6], [-10.35, -0.02, 40.5], [-12.19, -1.35, 39.91], [-7.67, 1.89, 39.96], [-0.8, -0.43, 38.54], [-5.33, -3.67, 38.49], [-2.64, -1.76, 37.95], [-7.13, -4.96, 37.85], [-7.96, 1.69, 37.63], [-3.47, 4.9, 37.53], [-5.31, 3.57, 36.94], [-9.77, 0.39, 36.99], [-2.88, -1.92, 35.56], [-7.48, -5.21, 35.54], [-4.74, -3.27, 35.16], [-0.26, -0.04, 34.76], [-10.08, 0.17, 34.67], [-5.52, 3.43, 34.55], [-7.38, 2.09, 34.15], [-11.9, -1.13, 33.9], [-4.95, -3.42, 32.79], [-0.65, -0.26, 32.35], [-6.81, -4.74, 32.21], [-2.4, -1.63, 31.73], [-12.18, -1.34, 31.56], [-7.62, 1.93, 31.84], [-9.42, 0.62, 31.37], [-5.04, 3.77, 30.85], [-3.75, 2.3, 49.81], [-8.17, -0.88, 50.47], [-5.56, 0.98, 49.77], [-9.95, -2.14, 49.67], [-6.28, -1.94, 49.67], [-1.76, 1.3, 49.51], [-3.68, -0.08, 48.71], [-8.04, -3.2, 48.88], [-5.77, 0.86, 47.42], [-10.24, -2.36, 47.4], [-7.59, -0.47, 46.86], [-3.08, 2.76, 46.74], [-8.34, -3.42, 46.51], [-3.87, -0.21, 46.38], [-5.71, -1.55, 45.87], [-10.16, -4.71, 45.9], [-7.85, -0.64, 44.48], [-3.39, 2.54, 44.44], [-9.69, -1.97, 43.9], [-5.2, 1.25, 43.8], [-1.5, 1.48, 43.58], [-5.99, -1.73, 43.47], [-7.83, -3.06, 42.89], [-3.3, 0.18, 42.94], [-9.95, -2.14, 41.51], [-5.49, 1.04, 41.47], [-2.8, 2.95, 40.93], [-7.3, -0.25, 40.83], [-3.6, -0.02, 40.6], [-8.09, -3.23, 40.5], [-9.93, -4.56, 39.91], [-5.4, -1.32, 39.96], [-3.07, 2.78, 38.54], [-7.59, -0.46, 38.49], [-4.9, 1.45, 37.95], [-9.4, -1.75, 37.85], [-5.7, -1.52, 37.63], [-1.21, 1.69, 37.53], [-3.04, 0.36, 36.94], [-7.5, -2.82, 36.99], [-5.15, 1.29, 35.56], [-9.74, -2.0, 35.54], [-7.01, -0.05, 35.16], [-2.51, 3.15, 34.76], [-7.8, -3.04, 34.69], [-3.27, 0.21, 34.56], [-5.12, -1.13, 34.15], [-9.61, -4.33, 33.91], [-7.23, -0.18, 32.79], [-2.84, 2.85, 32.35], [-9.07, -1.54, 32.23], [-4.7, 1.65, 31.7], [-9.84, -4.49, 31.54], [-5.33, -1.26, 31.85], [-7.16, -2.58, 31.62], [-2.78, 0.55, 30.47]], "relaxed_positions_A": [[-4.69, 3.98, 7.22], [-2.41, 0.84, 7.13], [-0.51, -0.23, 8.02], [-2.7, 3.0, 7.89], [-3.35, 0.12, 9.22], [-10.21, -2.31, 9.33], [-5.67, 0.87, 9.37], [-7.95, -3.13, 9.3], [-9.09, -6.27, 11.27], [-2.28, 3.2, 11.29], [-4.57, 4.08, 11.29], [-2.38, 0.82, 11.31], [-10.27, -2.38, 13.3], [-5.66, 0.86, 13.3], [-3.39, 0.0, 13.31], [-8.0, -3.07, 13.32], [-0.09, 0.03, 15.21], [-4.59, 4.08, 15.24], [-2.32, 0.86, 15.25], [-2.35, 3.24, 15.28], [-3.51, 0.14, 17.17], [-7.88, -3.21, 17.19], [-10.15, -2.35, 17.19], [-5.77, 0.83, 17.2], [-4.66, 4.04, 19.19], [-2.28, 0.86, 19.19], [-0.01, 0.0, 19.2], [-2.39, 3.35, 19.21], [-3.46, 0.03, 21.1], [-10.19, -2.35, 21.13], [-5.7, 0.86, 21.14], [-7.96, -3.18, 21.17], [-0.13, 0.14, 23.06], [-2.28, 3.21, 23.08], [-4.55, 4.07, 23.09], [-2.4, 0.83, 23.09], [-10.26, -2.38, 25.05], [-5.68, 0.84, 25.09], [-3.42, 0.0, 25.09], [-7.98, -3.06, 25.13], [-0.09, 0.03, 27.0], [-4.54, 4.09, 27.01], [-2.3, 0.89, 26.98], [-2.32, 3.26, 27.03], [-3.48, 0.04, 28.86], [-8.32, -3.42, 28.6], [-10.36, -2.36, 29.03], [-5.7, 0.9, 28.89], [-6.92, -2.44, 7.22], [-9.17, 0.84, 7.13], [-7.26, -0.23, 8.02], [-4.93, -3.42, 7.89], [-10.11, 0.12, 9.22], [-3.46, -2.31, 9.33], [-7.9, -5.55, 9.37], [-5.72, 3.29, 9.3], [-6.86, 0.15, 11.27], [-4.51, -3.22, 11.29], [-6.8, -2.35, 11.29], [-9.14, 0.82, 11.31], [-3.51, -2.38, 13.3], [-7.89, -5.56, 13.3], [-10.15, 0.0, 13.31], [-5.77, 3.35, 13.32], [-6.84, 0.03, 15.21], [-6.81, -2.35, 15.24], [-9.08, 0.86, 15.25], [-4.58, -3.18, 15.28], [-10.26, 0.14, 17.17], [-5.65, 3.21, 17.19], [-3.4, -2.35, 17.19], [-8.0, -5.6, 17.2], [-6.89, -2.38, 19.19], [-9.04, 0.86, 19.19], [-6.77, 0.0, 19.2], [-4.62, -3.07, 19.21], [-10.22, 0.03, 21.1], [-3.44, -2.35, 21.13], [-7.93, -5.56, 21.14], [-5.73, 3.24, 21.17], [-6.88, 0.14, 23.06], [-4.51, -3.21, 23.08], [-6.78, -2.35, 23.09], [-9.15, 0.83, 23.09], [-3.53, -2.38, 25.07], [-7.89, -5.57, 25.08], [-10.18, -0.02, 25.05], [-5.78, 3.35, 25.13], [-6.91, 0.02, 27.03], [-6.81, -2.37, 27.08], [-9.15, 0.82, 27.01], [-4.57, -3.23, 27.05], [-10.08, 0.14, 29.12], [-5.65, 3.33, 28.96], [-3.42, -2.33, 28.92], [-12.53, 0.7, 29.0], [-1.5, -0.92, 49.86], [-5.92, -4.11, 50.51], [-3.31, -2.24, 49.82], [-7.7, -5.37, 49.71], [-8.55, 1.25, 49.72], [-4.04, 4.5, 49.55], [-5.96, 3.12, 48.75], [-10.32, -0.0, 48.92], [-3.52, -2.37, 47.47], [-7.99, -5.58, 47.44], [-5.34, -3.7, 46.9], [-0.84, -0.46, 46.78], [-10.62, -0.23, 46.55], [-6.15, 2.99, 46.42], [-7.99, 1.64, 45.91], [-12.44, -1.52, 45.94], [-5.6, -3.87, 44.52], [-1.14, -0.68, 44.48], [-7.44, -5.19, 43.94], [-2.95, -1.98, 43.84], [-3.78, 4.67, 43.62], [-8.27, 1.47, 43.51], [-10.11, 0.14, 42.93], [-5.58, 3.38, 42.98], [-7.7, -5.37, 41.55], [-3.24, -2.18, 41.51], [-0.55, -0.27, 40.97], [-5.05, -3.48, 40.87], [-5.88, 3.17, 40.65], [-10.37, -0.03, 40.54], [-12.2, -1.36, 39.96], [-7.68, 1.88, 40.01], [-0.82, -0.45, 38.58], [-5.34, -3.68, 38.54], [-2.65, -1.77, 38.0], [-7.15, -4.98, 37.9], [-7.97, 1.67, 37.67], [-3.49, 4.89, 37.57], [-5.32, 3.56, 36.98], [-9.78, 0.38, 37.03], [-2.89, -1.93, 35.6], [-7.48, -5.23, 35.56], [-4.74, -3.27, 35.15], [-0.27, -0.05, 34.79], [-10.08, 0.16, 34.7], [-5.55, 3.41, 34.56], [-7.38, 2.08, 34.14], [-11.91, -1.14, 33.92], [-4.95, -3.41, 32.77], [-0.65, -0.26, 32.36], [-6.8, -4.73, 32.2], [-2.39, -1.63, 31.76], [-12.17, -1.34, 31.59], [-7.63, 1.92, 31.84], [-9.43, 0.62, 31.33], [-5.04, 3.76, 30.85], [-3.76, 2.29, 49.86], [-8.19, -0.9, 50.51], [-5.58, 0.97, 49.82], [-9.96, -2.16, 49.71], [-6.29, -1.96, 49.72], [-1.77, 1.29, 49.55], [-3.7, -0.09, 48.75], [-8.05, -3.21, 48.92], [-5.78, 0.84, 47.47], [-10.25, -2.37, 47.44], [-7.61, -0.49, 46.9], [-3.1, 2.75, 46.78], [-8.36, -3.44, 46.55], [-3.89, -0.22, 46.42], [-5.73, -1.57, 45.91], [-10.18, -4.73, 45.94], [-7.87, -0.65, 44.52], [-3.4, 2.53, 44.48], [-9.7, -1.98, 43.94], [-5.21, 1.23, 43.84], [-1.51, 1.46, 43.62], [-6.01, -1.74, 43.51], [-7.84, -3.07, 42.93], [-3.32, 0.17, 42.98], [-9.97, -2.16, 41.55], [-5.5, 1.03, 41.51], [-2.82, 2.94, 40.97], [-7.31, -0.27, 40.87], [-3.61, -0.04, 40.65], [-8.11, -3.24, 40.54], [-9.94, -4.57, 39.96], [-5.42, -1.33, 40.01], [-3.08, 2.77, 38.58], [-7.6, -0.47, 38.54], [-4.92, 1.44, 38.0], [-9.41, -1.77, 37.9], [-5.71, -1.54, 37.67], [-1.22, 1.68, 37.57], [-3.06, 0.35, 36.98], [-7.52, -2.83, 37.03], [-5.15, 1.28, 35.6], [-9.75, -2.01, 35.56], [-7.01, -0.06, 35.15], [-2.52, 3.14, 34.79], [-7.81, -3.05, 34.72], [-3.29, 0.2, 34.58], [-5.12, -1.13, 34.13], [-9.62, -4.34, 33.92], [-7.22, -0.19, 32.77], [-2.84, 2.85, 32.36], [-9.06, -1.53, 32.21], [-4.69, 1.65, 31.75], [-9.82, -4.49, 31.55], [-5.34, -1.27, 31.82], [-7.16, -2.58, 31.58], [-2.79, 0.55, 30.46]], "largest_force_eV_per_A": 0.016}, "notes_on_the_results": {"warnings": ["The slab of LaCuOS carries a field, by which its levels are put 0.14 eV higher at the interface than in its middle. The values are less sure for that.", "In the slab of LaCuOS, the elements' potentials have shifted from the bulk's by amounts that differ by 0.43 eV, and their mean places its edges.", "In r²SCAN's narrower gaps the two crystals' bands overlap, so charge that passes between them may make the offsets too small."]}, "run_times": ["structure search with the learned potential PET-MAD and D3 (208 atoms): 364 s on 16 vCPUs (AMD EPYC).", "r²SCAN+rVV10 potentials and edges of a bulk crystal in our DFT code, 2 runs (8 to 12 atoms): 4 to 21 s each on 16 vCPUs (AMD EPYC).", "HSE06 band edges of a bulk crystal in our DFT code, 2 runs (8 to 12 atoms): 9 to 28 s each on 16 vCPUs (AMD EPYC).", "r²SCAN+rVV10 relaxation of a slab in our DFT code, 3 runs (96 to 208 atoms): 98 to 1,373 s each on 16 vCPUs (AMD EPYC, Intel Xeon).", "r²SCAN+rVV10 single point of a slab in our DFT code, 3 runs (96 to 208 atoms): 104 to 806 s each on 16 vCPUs (AMD EPYC)."]}